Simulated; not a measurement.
{"formula": "YGaSn", "space_group": "I4_1md", "property": "Bader charges", "method": {"name": "r²SCAN, with Bader's analysis of the density", "program": "our DFT code", "known_error": "In our tests on over 100 crystals, our DFT code's and VASP's mean charges of an element differed by 0.01 e in the median, and by about 0.3 e at most, in perchlorates, where our DFT code's match a calculation with all the electrons."}, "notes": ["A Bader charge is not an oxidation state: in a salt it's usually smaller, and in an alloy it also counts how the atoms share the space.", "Our own script averages the atoms' charges, and gives any maximum of the density on a bond between two like atoms of a non-metal or metalloid to those atoms.", "Electrons between the atoms, as in an electride, count as an atom's unless the density has a maximum there.", "The values leave out spin–orbit coupling."], "structure": {"cell": {"a": 4.232, "c": 16.224}, "sites": [["Y", "4a", 0, 0, 0], ["Ga", "4a", 0, 0, 0.4251], ["Sn", "4a", 0, 0, 0.5849]], "relaxed_in": "r²SCAN", "starting_structure": "a guess, made by putting other elements into a structure that a learned potential had relaxed, and scaling its cell"}, "values": {"mean_charges_e": {"Y": 1.59, "Ga": -0.69, "Sn": -0.9}, "mean_basin_volumes_Å3": {"Y": 18.2, "Ga": 23.9, "Sn": 30.6}}, "ground_state": {"method": "r²SCAN", "program": "our DFT code", "energy_above_hull_meV_per_atom": 190, "magnetic_order": "none"}, "run_times": {"this_property": ["Our DFT code, r²SCAN single point with Bader charges (6 atoms, 576 k-points): 20 s on 4 vCPUs (AMD EPYC)."]}}